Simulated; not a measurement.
{"formula": "FrLiMnS2", "space_group": "I-4m2", "property": "Bader charges", "method": {"name": "r²SCAN+rVV10, with Bader's analysis of the density", "program": "our DFT code", "known_error": "In our tests on over 100 crystals, our DFT code's and VASP's mean charges of an element differed by 0.01 e in the median, and by about 0.3 e at most, in perchlorates, where our DFT code's match a calculation with all the electrons."}, "notes": ["A Bader charge is not an oxidation state: in a salt it's usually smaller, and in an alloy it also counts how the atoms share the space.", "Our own script averages the atoms' charges, and gives any maximum of the density on a bond between two like atoms of a non-metal or metalloid to those atoms.", "The values leave out spin–orbit coupling.", "The remaining notes are on the crystal's structure and ground state.", "Nearly all the compounds of Fr from which the hull is built are copies of like elements' compounds, so a missing competing phase is likelier than usual.", "Without a U, the gap in r²SCAN+rVV10 of a compound with moments on an open d shell can be several times too narrow.", "r²SCAN+rVV10 can choose the wrong magnetic order, or give one to a crystal that really has none."], "structure": {"cell": {"a": 4.132, "c": 14.142}, "sites": [["Fr", "2a", 0, 0, 0], ["Li", "2c", 0, 0.5, 0.25], ["Mn", "2d", 0, 0.5, 0.75], ["S", "4e", 0, 0, 0.3394]], "relaxed_in": "r²SCAN+rVV10", "starting_structure": "a guess, made by putting other elements into another crystal's structure, with its cell estimated from like compounds, by learned potentials and a fit to DFT's volumes"}, "values": {"mean_charges_e": {"Fr": 0.81, "Li": 0.87, "Mn": 1.12, "S": -1.4}, "mean_basin_volumes_Å3": {"Fr": 38.6, "Li": 3.3, "Mn": 13.8, "S": 32.5}}, "ground_state": {"method": "r²SCAN+rVV10", "program": "our DFT code", "energy_above_hull_meV_per_atom": 0, "magnetic_order": "antiferromagnetic"}, "run_times": {"this_property": ["Our DFT code, r²SCAN+rVV10 single point with Bader charges (10 atoms, 160 k-points, spin-polarised): 20 s on 16 vCPUs (Intel Xeon)."]}}